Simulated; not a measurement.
{"formula": "Nb2S", "space_group": "P4/nmm", "property": "Bader charges", "method": {"name": "r²SCAN+rVV10, with Bader's analysis of the density", "program": "our DFT code", "known_error": "In our tests on over 100 crystals, our DFT code's and VASP's mean charges of an element differed by 0.01 e in the median, and by about 0.3 e at most, in perchlorates, where our DFT code's match a calculation with all the electrons."}, "notes": ["Sites are numbered by element in the order of the structure's list, and are given only where an element's atoms differ by 0.05 e or more.", "A Bader charge is not an oxidation state: in a salt it's usually smaller, and in an alloy it also counts how the atoms share the space.", "Our own script averages the atoms' charges, and gives any maximum of the density on a bond between two like atoms of a non-metal or metalloid to those atoms.", "Electrons between the atoms, as in an electride, count as an atom's unless the density has a maximum there."], "caution": "The crystal's structure or ground state is in some doubt; see the notes after the results.", "values": {"mean_charges_e": {"Nb": 0.58, "S": -1.15}, "charges_of_unlike_sites_e": {"Nb1": 0.31, "Nb2": 0.84}, "mean_basin_volumes_Å3": {"Nb": 16.0, "S": 19.5}}, "structure": {"origin_choice": 2, "cell": {"a": 3.337, "c": 9.249}, "sites": [["Nb", "2c", 0.25, 0.25, 0.0832], ["Nb", "2c", 0.25, 0.25, 0.729], ["S", "2c", 0.25, 0.25, 0.3704]], "relaxed_in": "r²SCAN+rVV10", "starting_structure": "a guess, made by putting other elements into a structure that a learned potential had relaxed, and scaling its cell"}, "ground_state": {"method": "r²SCAN+rVV10", "program": "our DFT code", "energy_above_hull_meV_per_atom": 33, "magnetic_order": "none"}, "notes_on_the_results": {"notes": ["The remaining notes are on the crystal's structure and ground state.", "The crystal's relaxation moved far from the starting structure.", "Another structure of this formula, one built by analogy in space group C2/m, lies 9 meV per atom below the crystal."]}, "run_times": {"this_property": ["Our DFT code, r²SCAN+rVV10 single point with Bader charges (6 atoms, 864 k-points): 16 s on 4 vCPUs (AMD EPYC)."]}}